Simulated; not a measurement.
{"series": "Adsorption of oxidants on Si(111), with one CH₃ on each top Si atom", "what_changes": "the oxidant", "about": "These values are gathered from the members' own records, and the series may have further members that aren't given here. A pair of members is compared in the methods that have both. The methods disagree on it if two put it in opposite orders, each by more than any stated margin, and it's otherwise too close to tell if one is within that margin. Signs are counted likewise. A percentage is null where the mean size is within the margin. Agreement between methods doesn't show that they're right.", "quantities": [{"quantity": "adsorption energy, in eV", "methods_and_checks": ["Plane-wave PAW DFT, with one adsorbate in a periodic slab's cell. A learned potential proposed the poses, r²SCAN+rVV10 relaxed the best, and the other functionals took its lowest structure, which they relaxed again on metals and left as it was elsewhere, so another form may be lower in them. Each value is for the lowest structure found in which the adsorbate stays whole, counted from the clean slab and the free adsorbate, and is negative for binding. A member that reacted in every start, or in effect in its lowest structure, is missing. Reactions weren't searched for and no barrier was calculated, so a member with no remark on a lower product may be only metastable too. Members can also differ in their cell, as each one's coverage shows, and unlike surfaces in their slab's thickness and in how fully they're ended."], "members": [{"member": "H2O", "note": "0.9 per nm²; no bond to the surface; its class is unchecked against measurements", "r²SCAN+rVV10": -0.13, "rev-vdW-DF2": -0.11, "RPBE-D3": -0.12, "HSE06-D3": -0.11, "ωB97M-V": -0.11}, {"member": "H2O2", "note": "0.9 per nm²; no bond to the surface; the search also met a lower product of a reaction, at -4.47 eV in r²SCAN+rVV10; its class is unchecked against measurements", "r²SCAN+rVV10": -0.21, "rev-vdW-DF2": -0.17, "RPBE-D3": -0.16, "HSE06-D3": -0.17, "ωB97M-V": -0.19}, {"member": "N2O", "note": "0.9 per nm²; no bond to the surface; the search also met a lower product of a reaction, at -0.43 eV in r²SCAN+rVV10; its class is unchecked against measurements", "r²SCAN+rVV10": -0.16, "rev-vdW-DF2": -0.13, "RPBE-D3": -0.14, "HSE06-D3": -0.14, "ωB97M-V": -0.16}, {"member": "CO2", "note": "0.9 per nm²; no bond to the surface; the search also met a lower product of a reaction, at -0.60 eV in r²SCAN+rVV10; its class is unchecked against measurements", "r²SCAN+rVV10": -0.16, "rev-vdW-DF2": -0.12, "RPBE-D3": -0.14, "HSE06-D3": -0.14, "ωB97M-V": -0.16}], "agreement": {"margin": 0.05, "all methods": {"on_each_member's_sign": {"agree": 4, "disagree": 0}, "on_each_pair's_order": {"agree": 0, "disagree": 0, "too_close_to_tell": 6}}, "rev-vdW-DF2 against r²SCAN+rVV10": {"on_each_member's_sign": {"agree": 4, "disagree": 0}, "on_each_pair's_order": {"agree": 1, "disagree": 0, "too_close_to_tell": 5}, "mean_difference": 0.0325, "mean_absolute_difference_as_percent_of_the_mean_size": 19.7, "mean_absolute_difference_in_changes_between_members_as_percent_of_their_mean_size": null}, "RPBE-D3 against r²SCAN+rVV10": {"on_each_member's_sign": {"agree": 4, "disagree": 0}, "on_each_pair's_order": {"agree": 0, "disagree": 0, "too_close_to_tell": 6}, "mean_difference": 0.025, "mean_absolute_difference_as_percent_of_the_mean_size": 15.2, "mean_absolute_difference_in_changes_between_members_as_percent_of_their_mean_size": null}, "HSE06-D3 against r²SCAN+rVV10": {"on_each_member's_sign": {"agree": 4, "disagree": 0}, "on_each_pair's_order": {"agree": 1, "disagree": 0, "too_close_to_tell": 5}, "mean_difference": 0.025, "mean_absolute_difference_as_percent_of_the_mean_size": 15.2, "mean_absolute_difference_in_changes_between_members_as_percent_of_their_mean_size": null}, "ωB97M-V against r²SCAN+rVV10": {"on_each_member's_sign": {"agree": 4, "disagree": 0}, "on_each_pair's_order": {"agree": 1, "disagree": 0, "too_close_to_tell": 5}, "mean_difference": 0.01, "mean_absolute_difference_as_percent_of_the_mean_size": 6.1, "mean_absolute_difference_in_changes_between_members_as_percent_of_their_mean_size": null}}}]}